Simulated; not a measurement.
{"series": "The size of Ir on a site of Ga in crystals with a gap, at the charge 0", "what_changes": "the host", "about": "These values are gathered from the members' own records, and the series may have further members that aren't given here. A pair of members is compared in the methods that have both. The methods disagree on it if two put it in opposite orders, each by more than any stated margin, and it's otherwise too close to tell if one is within that margin. Signs are counted likewise. A percentage is null where the mean size is within the margin. Agreement between methods doesn't show that they're right.", "quantities": [{"quantity": "the relaxation volume, in Å³", "methods_and_checks": ["Plane-wave PAW DFT, from supercells' stresses, with each method on its own lattice. Against measurements, and as a share of their mean size, HSE06 missed the volumes of 12 dopants in Si, Ge, GaAs and diamond by 20% on average, the pressure shifts of 16 levels in Si, Ge, GaAs and InP by 19%, and the traceless dipoles of 6 defects in Si and diamond by 26%, with every clear sign right. Most of those levels' shifts are largely the band's own. No other host was checked, and so no oxide or nitride."], "members": [{"member": "In0.5Ga0.5As ordered in (001) planes", "HSE06": -3.7, "DD-r²SCAN": -3.0, "r²SCAN": -2.8}, {"member": "crystalline InGaZnO4 with Ga and Zn ordered", "HSE06": 5.8, "DD-r²SCAN": 6.0, "r²SCAN": 6.0}, {"member": "wurtzite GaN", "HSE06": 4.6, "DD-r²SCAN": 4.9, "r²SCAN": 5.0}, {"member": "zinc-blende GaAs", "HSE06": -2.6, "DD-r²SCAN": -2.0, "r²SCAN": -1.9}, {"member": "zinc-blende GaP", "HSE06": -5.4, "DD-r²SCAN": -4.9, "r²SCAN": -4.7}, {"member": "β-Ga2O3", "HSE06": 3.5, "DD-r²SCAN": 3.9, "r²SCAN": 4.0}], "agreement": {"margin": 0.7, "all methods": {"on_each_member's_sign": {"agree": 6, "disagree": 0}, "on_each_pair's_order": {"agree": 15, "disagree": 0}}, "DD-r²SCAN against HSE06": {"on_each_member's_sign": {"agree": 6, "disagree": 0}, "on_each_pair's_order": {"agree": 15, "disagree": 0}, "mean_difference": 0.45, "mean_absolute_difference_as_percent_of_the_mean_size": 10.5, "mean_absolute_difference_in_changes_between_members_as_percent_of_their_mean_size": 4.0}, "r²SCAN against HSE06": {"on_each_member's_sign": {"agree": 6, "disagree": 0}, "on_each_pair's_order": {"agree": 15, "disagree": 0}, "mean_difference": 0.567, "mean_absolute_difference_as_percent_of_the_mean_size": 13.3, "mean_absolute_difference_in_changes_between_members_as_percent_of_their_mean_size": 5.3}}}]}